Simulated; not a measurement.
{"material": "P3₁21 Te(10-10) on P3₁21 B₂O₃(01-11)", "family": "junctions of semiconductors and insulators", "design": {"substrate": "B2O3", "film": "Te", "fit": 1}, "method": "One abrupt interface between two stoichiometric slabs in vacuum, at 0 K, with the film strained to the substrate. Indices are on the axes of each space group's standard setting. Each crystal was relaxed beforehand in r²SCAN+rVV10 in VASP. The learned potential PET-MAD ranked its faces and endings, and with D3 chose the arrangement, and but for magnetic metals and some other magnets set the film's thinning and inner displacements and each slab's far face, which DFT holds as they are. r²SCAN+rVV10 in our DFT code (PAW, 480 eV, dipole correction) relaxed up to 6 Å on each side of the interface, and the same atoms of each slab alone, for up to three pairs of endings. The values are those of the pair with the highest work of separation less the cost of its two cuts, which is the potential's less what the bare slabs gain in DFT. Band edges are those of the unstrained bulk crystals in HSE06, plus any spin–orbit shift from r²SCAN in VASP, lined up by the atoms' potentials in each slab's middle, and followed to the interface along any field there.", "check_against_measurements": {"summary": "The valence offsets were compared with published measurements on 103 pairs, whatever face was measured, and the conduction offsets on 40, many of them derived from measured gaps. They were 0.91 and 0.93 eV off (root mean square). Half of the valence offsets were within 0.38 eV, but 19 missed by over 1 eV, and the worst by 3.9 eV. Sorted afterwards, those with a face that is said to be made neutral by a partly filled plane, or with a warning of a field, did no better than predicting no change, and those with a gap of over 6 eV were about 1.2 eV off. The work and the dipole are unchecked. About a fifth of the library was added after this comparison: most of its magnets, ordered alloys and semimetals, every crystal of over 24 atoms, and those with Pr, Nd or a noble gas.", "properties": {"valence offset": {"bar": "missed, with a mean error in a change of 0.92 eV, against a bar of 0.35 and 1.76 for predicting no change", "least_change_taken_as_resolved": "0.95 eV"}, "conduction offset": {"bar": "missed, with a mean error in a change of 0.70 eV, against a bar of 0.35 and 1.42 for predicting no change", "least_change_taken_as_resolved": "0.95 eV"}}}, "warnings": ["Nothing tests how far the two crystals would react in time, or whether this interface could be grown. Other faces, endings or oxygen contents can give very different values."], "substrate": {"formula": "B2O3", "space_group": "P3_121", "lattice_lengths_A": [4.324, 4.324, 8.191], "face": "(01-11)", "cells_in_the_ending": 1, "outer_planes_before_relaxing": "BO₂, O at 0.6 Å, B₂O₂ at 1.1 Å, B₂O at 1.4 Å", "on_the_relaxed_bare_face": "each element's outermost atom lies at a depth of 0.0 Å for O and 0.5 Å for B", "hse06_gap_eV": 8.51, "r2scan_rvv10_gap_without_spin_orbit_coupling_eV": 7.38, "spin_orbit_coupling_included": false, "bare_ionisation_energy_eV": 9.69, "bare_electron_affinity_eV": 1.17}, "film": {"formula": "Te", "space_group": "P3_121", "lattice_lengths_A": [4.467, 4.467, 5.95], "face": "(10-10)", "cells_in_the_ending": 1, "outer_planes_before_relaxing": "Te, Te at 1.0 Å, Te at 2.1 Å", "note": "The lattice lengths are the unstrained crystal's, and the bare levels the strained film's.", "hse06_gap_eV": 0.41, "r2scan_rvv10_gap_without_spin_orbit_coupling_eV": 0.34, "spin_orbit_coupling_included": true, "bare_ionisation_energy_eV": 4.7, "bare_electron_affinity_eV": 4.28}, "fit": "3 cells of Te(10-10) on 2 of B₂O₃(01-11), with [1-210] along [2-1-10], in 77.9 Å² and 204 atoms; the film is strained by +0.9% and −3.2% in the plane and +0.9% along its normal", "values": {"valence_offset_eV": 5.07, "conduction_offset_eV": -3.03, "work_of_separation_J_per_m2": 0.22, "shortest_distance_across_A": 3.2, "interface_dipole_eV": 0.08, "alignment": "straddling (type I), with the lower conduction edge in Te and the higher valence edge in Te"}, "standard_errors": {}, "definitions": {"valence_offset_eV": "The film's valence edge less the substrate's.", "conduction_offset_eV": "The film's conduction edge less the substrate's.", "work_of_separation_J_per_m2": "The energy to part the interface into two relaxed slabs, with the film still strained.", "shortest_distance_across_A": "The shortest distance between an atom of the substrate and one of the film.", "interface_dipole_eV": "How far joining raises the film's levels against the substrate's, from where a common vacuum level puts them."}, "search": ["the learned potential PET-MAD, with D3's dispersion, relaxed 32 placings, and has a work of separation of 0.24 J/m² for this one", "B₂O₃ ends, before relaxing and in one cell of its face, in BO₂, O at 0.6 Å, B₂O₂ at 1.1 Å, B₂O at 1.4 Å", "Te ends, before relaxing and in one cell of its face, in Te, Te at 1.0 Å, Te at 2.1 Å", "Te is chiral, and the search may have laid it in either hand"], "other_endings": [], "bonding": "shortest distance across 3.20 Å (Te–O, the film's atom first); contacts within 1.17 times their covalent radii and 0.7 Å of both atoms' shortest: none", "structure": {"cell_A": [[4.324, 0.0, 0.0], [0.0, 18.013, 0.0], [0.0, 0.0, 53.76]], "symbols": "O B O O B O B O B O B O O B O O B O O B O B O B O B O O B O O B O O B O B O B O B O O B O O B O O B O B O B O B O O B O O B O O B O B O B O B O O B O O B O O B O B O B O B O O B O O B O O B O B O B O B O O B O O B O O B O B O B O B O O B O O B O O B O B O B O B O O B O O B O O B O B O B O B O O B O Te Te Te Te Te Te Te Te Te Te Te Te Te Te Te Te Te Te Te Te Te Te Te Te Te Te Te Te Te Te Te Te Te Te Te Te Te Te Te Te Te Te Te Te Te Te Te Te Te Te Te Te Te Te", "substrate_atoms": 150, "positions_from_the_learned_potential_A": [[2.57, 7.68, 6.76], [1.99, 8.81, 7.21], [0.46, 1.02, 7.05], [4.03, 5.94, 7.29], [3.13, 6.85, 7.71], [1.55, 4.59, 7.6], [0.19, 4.74, 7.67], [0.89, 8.74, 8.04], [2.34, 3.56, 8.01], [3.71, 3.67, 8.0], [0.72, 1.62, 8.26], [1.83, 2.39, 8.47], [2.82, 7.08, 9.04], [3.35, 0.27, 9.26], [0.05, 1.18, 9.39], [0.15, 5.86, 10.19], [3.41, 6.72, 10.22], [0.48, 8.85, 10.35], [1.85, 4.43, 10.81], [0.81, 5.23, 11.2], [3.7, 3.11, 11.25], [2.34, 3.25, 11.29], [2.84, 7.16, 11.4], [0.17, 2.05, 11.59], [1.54, 2.2, 11.64], [2.96, 0.07, 11.66], [4.0, 0.86, 12.05], [0.52, 5.51, 12.51], [3.35, 7.59, 12.6], [0.1, 8.44, 12.66], [2.26, 4.31, 13.6], [1.19, 5.16, 13.66], [2.69, 7.24, 13.75], [4.0, 2.88, 14.21], [2.96, 3.67, 14.6], [1.54, 1.54, 14.62], [0.17, 1.7, 14.67], [0.65, 5.6, 14.83], [2.33, 0.49, 14.99], [3.7, 0.65, 15.04], [2.96, 7.52, 15.06], [4.0, 8.31, 15.46], [2.69, 3.95, 15.91], [1.19, 6.03, 16.01], [2.26, 6.89, 16.06], [0.1, 2.75, 17.01], [3.35, 3.6, 17.06], [0.52, 5.69, 17.15], [1.84, 1.32, 17.61], [0.76, 2.07, 17.98], [1.53, 8.98, 17.98], [2.33, 0.12, 18.05], [2.83, 4.04, 18.26], [2.33, 7.93, 18.35], [3.69, 8.08, 18.4], [0.81, 5.96, 18.46], [1.84, 6.77, 18.86], [0.43, 2.28, 19.3], [3.4, 4.48, 19.43], [0.15, 5.32, 19.47], [2.19, 0.99, 20.28], [1.15, 1.89, 20.38], [2.8, 4.13, 20.62], [1.8, 8.8, 21.22], [2.87, 0.57, 21.4], [3.68, 7.52, 21.72], [2.31, 7.63, 21.7], [0.86, 2.45, 21.6], [0.16, 6.44, 22.04], [1.52, 6.6, 22.11], [3.1, 4.35, 21.94], [4.0, 5.25, 22.41], [2.61, 1.18, 22.61], [1.95, 2.38, 22.44], [2.52, 3.54, 22.89], [0.41, 16.68, 6.76], [4.15, 17.82, 7.21], [2.63, 10.03, 7.05], [1.87, 14.94, 7.29], [0.97, 15.86, 7.71], [3.71, 13.59, 7.6], [2.35, 13.75, 7.67], [3.05, 17.75, 8.04], [0.18, 12.57, 8.01], [1.55, 12.68, 8.0], [2.88, 10.63, 8.26], [3.99, 11.4, 8.47], [0.66, 16.09, 9.04], [1.19, 9.28, 9.26], [2.21, 10.19, 9.39], [2.31, 14.87, 10.19], [1.25, 15.73, 10.22], [2.65, 17.85, 10.35], [4.01, 13.43, 10.81], [2.98, 14.23, 11.2], [1.54, 12.12, 11.25], [0.18, 12.26, 11.29], [0.68, 16.16, 11.4], [2.33, 11.05, 11.59], [3.7, 11.21, 11.64], [0.8, 9.08, 11.66], [1.84, 9.87, 12.05], [2.69, 14.51, 12.51], [1.19, 16.6, 12.6], [2.26, 17.45, 12.66], [0.1, 13.31, 13.6], [3.35, 14.17, 13.66], [0.52, 16.25, 13.75], [1.84, 11.89, 14.21], [0.8, 12.68, 14.6], [3.7, 10.55, 14.62], [2.33, 10.7, 14.67], [2.81, 14.6, 14.83], [0.17, 9.5, 14.99], [1.54, 9.65, 15.04], [0.8, 16.53, 15.06], [1.84, 17.32, 15.46], [0.52, 12.96, 15.91], [3.35, 15.04, 16.01], [0.1, 15.89, 16.06], [2.26, 11.76, 17.01], [1.19, 12.61, 17.06], [2.69, 14.69, 17.15], [4.0, 10.33, 17.61], [2.92, 11.07, 17.98], [3.69, 17.98, 17.98], [0.17, 9.13, 18.05], [0.67, 13.05, 18.26], [0.17, 16.93, 18.35], [1.53, 17.08, 18.4], [2.98, 14.97, 18.46], [4.0, 15.77, 18.86], [2.59, 11.28, 19.3], [1.24, 13.48, 19.43], [2.31, 14.33, 19.47], [0.02, 9.99, 20.27], [3.31, 10.9, 20.38], [0.64, 13.12, 20.61], [3.98, 17.81, 21.22], [0.7, 9.57, 21.39], [1.52, 16.52, 21.69], [0.15, 16.64, 21.67], [3.02, 11.46, 21.6], [2.33, 15.45, 22.0], [3.69, 15.61, 22.09], [0.95, 13.34, 21.93], [1.85, 14.25, 22.38], [0.45, 10.19, 22.6], [4.11, 11.4, 22.43], [0.36, 12.54, 22.89], [2.27, 7.02, 47.0], [3.97, 4.99, 46.09], [2.23, 2.98, 44.97], [0.04, 6.85, 43.03], [1.78, 4.82, 42.02], [0.02, 2.82, 40.99], [2.18, 6.82, 39.13], [3.94, 4.82, 38.12], [2.18, 2.82, 37.09], [0.01, 6.82, 35.23], [1.78, 4.82, 34.22], [0.02, 2.82, 33.19], [2.18, 6.82, 31.33], [3.94, 4.82, 30.32], [2.2, 2.8, 29.29], [0.09, 6.68, 27.38], [1.86, 4.68, 26.3], [0.13, 2.66, 25.39], [2.27, 1.02, 47.0], [3.97, 17.0, 46.09], [2.23, 14.99, 44.97], [0.04, 0.85, 43.03], [1.78, 16.83, 42.02], [0.02, 14.83, 40.99], [2.18, 0.81, 39.13], [3.94, 16.83, 38.12], [2.18, 14.83, 37.09], [0.01, 0.81, 35.23], [1.78, 16.83, 34.22], [0.02, 14.83, 33.19], [2.18, 0.81, 31.33], [3.94, 16.83, 30.32], [2.22, 14.79, 29.29], [0.09, 0.71, 27.39], [1.85, 16.7, 26.32], [0.12, 14.71, 25.4], [2.27, 13.03, 47.0], [3.97, 10.99, 46.09], [2.23, 8.99, 44.97], [0.04, 12.86, 43.03], [1.78, 10.82, 42.02], [0.02, 8.82, 40.99], [2.18, 12.82, 39.13], [3.94, 10.82, 38.12], [2.18, 8.82, 37.09], [0.01, 12.82, 35.23], [1.78, 10.82, 34.22], [0.02, 8.82, 33.19], [2.18, 12.82, 31.33], [3.94, 10.82, 30.32], [2.21, 8.79, 29.29], [0.12, 12.66, 27.32], [1.9, 10.65, 26.23], [0.2, 8.59, 25.34]], "relaxed_positions_A": [[2.57, 7.68, 6.76], [1.99, 8.81, 7.21], [0.46, 1.02, 7.05], [4.03, 5.94, 7.29], [3.13, 6.85, 7.71], [1.55, 4.59, 7.6], [0.19, 4.74, 7.67], [0.89, 8.74, 8.04], [2.34, 3.56, 8.01], [3.71, 3.67, 8.0], [0.72, 1.62, 8.26], [1.83, 2.39, 8.47], [2.82, 7.08, 9.04], [3.35, 0.27, 9.26], [0.05, 1.18, 9.39], [0.15, 5.86, 10.19], [3.41, 6.72, 10.22], [0.48, 8.85, 10.35], [1.85, 4.43, 10.81], [0.81, 5.23, 11.2], [3.7, 3.11, 11.25], [2.34, 3.25, 11.29], [2.84, 7.16, 11.4], [0.17, 2.05, 11.59], [1.54, 2.2, 11.64], [2.96, 0.07, 11.66], [4.0, 0.86, 12.05], [0.52, 5.51, 12.51], [3.35, 7.59, 12.6], [0.1, 8.44, 12.66], [2.26, 4.31, 13.6], [1.19, 5.16, 13.66], [2.69, 7.24, 13.75], [4.0, 2.88, 14.21], [2.96, 3.67, 14.6], [1.54, 1.54, 14.62], [0.17, 1.7, 14.67], [0.65, 5.6, 14.83], [2.33, 0.49, 14.99], [3.7, 0.65, 15.04], [2.96, 7.52, 15.06], [4.0, 8.31, 15.46], [2.69, 3.95, 15.91], [1.19, 6.03, 16.01], [2.26, 6.89, 16.06], [0.1, 2.75, 17.01], [3.35, 3.6, 17.06], [0.52, 5.69, 17.15], [1.84, 1.32, 17.61], [0.76, 2.07, 17.99], [1.54, 8.99, 18.01], [2.33, 0.14, 18.08], [2.83, 4.04, 18.26], [2.34, 7.93, 18.36], [3.7, 8.08, 18.41], [0.81, 5.96, 18.46], [1.84, 6.76, 18.86], [0.44, 2.3, 19.3], [3.4, 4.47, 19.43], [0.15, 5.32, 19.47], [2.19, 1.01, 20.28], [1.14, 1.91, 20.39], [2.8, 4.1, 20.6], [1.81, 8.79, 21.2], [2.86, 0.58, 21.41], [3.69, 7.51, 21.67], [2.32, 7.62, 21.65], [0.83, 2.44, 21.62], [0.16, 6.43, 22.0], [1.53, 6.58, 22.05], [3.09, 4.33, 21.93], [4.0, 5.24, 22.38], [2.59, 1.17, 22.61], [1.91, 2.37, 22.47], [2.5, 3.53, 22.88], [0.41, 16.68, 6.76], [4.15, 17.82, 7.21], [2.63, 10.03, 7.05], [1.87, 14.94, 7.29], [0.97, 15.86, 7.71], [3.71, 13.59, 7.6], [2.35, 13.75, 7.67], [3.05, 17.75, 8.04], [0.18, 12.57, 8.01], [1.55, 12.68, 8.0], [2.88, 10.63, 8.26], [3.99, 11.4, 8.47], [0.66, 16.09, 9.04], [1.19, 9.28, 9.26], [2.21, 10.19, 9.39], [2.31, 14.87, 10.19], [1.25, 15.73, 10.22], [2.65, 17.85, 10.35], [4.01, 13.43, 10.81], [2.98, 14.23, 11.2], [1.54, 12.12, 11.25], [0.18, 12.26, 11.29], [0.68, 16.16, 11.4], [2.33, 11.05, 11.59], [3.7, 11.21, 11.64], [0.8, 9.08, 11.66], [1.84, 9.87, 12.05], [2.69, 14.51, 12.51], [1.19, 16.6, 12.6], [2.26, 17.45, 12.66], [0.1, 13.31, 13.6], [3.35, 14.17, 13.66], [0.52, 16.25, 13.75], [1.84, 11.89, 14.21], [0.8, 12.68, 14.6], [3.7, 10.55, 14.62], [2.33, 10.7, 14.67], [2.81, 14.6, 14.83], [0.17, 9.5, 14.99], [1.54, 9.65, 15.04], [0.8, 16.53, 15.06], [1.84, 17.32, 15.46], [0.52, 12.96, 15.91], [3.35, 15.04, 16.01], [0.1, 15.89, 16.06], [2.26, 11.76, 17.01], [1.19, 12.61, 17.06], [2.69, 14.69, 17.15], [4.0, 10.33, 17.61], [2.92, 11.08, 17.99], [3.7, 17.99, 18.02], [0.17, 9.14, 18.08], [0.67, 13.05, 18.25], [0.17, 16.94, 18.37], [1.54, 17.09, 18.42], [2.98, 14.97, 18.46], [4.01, 15.77, 18.86], [2.59, 11.3, 19.3], [1.24, 13.47, 19.43], [2.31, 14.32, 19.47], [0.02, 10.0, 20.26], [3.3, 10.9, 20.38], [0.65, 13.1, 20.6], [3.97, 17.82, 21.22], [0.7, 9.56, 21.39], [1.53, 16.51, 21.67], [0.15, 16.64, 21.65], [3.01, 11.44, 21.61], [2.33, 15.44, 21.98], [3.69, 15.6, 22.05], [0.95, 13.33, 21.93], [1.85, 14.24, 22.35], [0.45, 10.18, 22.59], [4.11, 11.38, 22.44], [0.37, 12.53, 22.88], [2.35, 6.96, 46.93], [4.04, 4.93, 46.02], [2.31, 2.92, 44.9], [0.12, 6.79, 42.95], [1.86, 4.76, 41.95], [0.1, 2.76, 40.92], [2.25, 6.76, 39.06], [4.02, 4.76, 38.05], [2.26, 2.76, 37.02], [0.09, 6.76, 35.16], [1.86, 4.76, 34.15], [0.1, 2.76, 33.11], [2.25, 6.76, 31.26], [4.02, 4.76, 30.25], [2.26, 2.74, 29.22], [0.13, 6.66, 27.37], [1.9, 4.67, 26.33], [0.18, 2.64, 25.37], [2.35, 0.96, 46.93], [4.04, 16.94, 46.02], [2.31, 14.93, 44.9], [0.12, 0.79, 42.95], [1.86, 16.77, 41.95], [0.1, 14.77, 40.92], [2.25, 0.75, 39.06], [4.02, 16.77, 38.05], [2.26, 14.77, 37.02], [0.09, 0.75, 35.16], [1.86, 16.77, 34.15], [0.1, 14.77, 33.11], [2.25, 0.75, 31.26], [4.02, 16.77, 30.25], [2.28, 14.73, 29.22], [0.12, 0.68, 27.37], [1.89, 16.69, 26.32], [0.15, 14.68, 25.4], [2.35, 12.97, 46.93], [4.04, 10.93, 46.02], [2.31, 8.93, 44.9], [0.12, 12.8, 42.95], [1.86, 10.76, 41.95], [0.1, 8.76, 40.92], [2.25, 12.76, 39.06], [4.02, 10.76, 38.05], [2.26, 8.76, 37.02], [0.09, 12.76, 35.16], [1.86, 10.76, 34.15], [0.1, 8.76, 33.11], [2.25, 12.76, 31.26], [4.02, 10.76, 30.25], [2.28, 8.73, 29.22], [0.13, 12.65, 27.33], [1.9, 10.65, 26.25], [0.2, 8.58, 25.34]], "largest_force_eV_per_A": 0.126}, "run_times": ["structure search with the learned potential PET-MAD and D3 (204 atoms): 693 s on 16 vCPUs (Intel Xeon).", "r²SCAN+rVV10 potentials and edges of a bulk crystal in our DFT code, 2 runs (3 to 15 atoms): 4 to 5 s each on 16 vCPUs (AMD EPYC).", "HSE06 band edges of a bulk crystal in our DFT code, 2 runs (3 to 15 atoms): 7 to 14 s each on 16 vCPUs (AMD EPYC).", "r²SCAN+rVV10 relaxation of a slab in our DFT code, 3 runs (54 to 204 atoms): 104 to 1,179 s each on 16 vCPUs (AMD EPYC).", "r²SCAN+rVV10 single point of a slab in our DFT code, 3 runs (54 to 204 atoms): 56 to 486 s each on 16 vCPUs (AMD EPYC, Intel Xeon)."]}